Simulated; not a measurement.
{"series": "Adsorption of the hydrides of Si, P, S and Cl on fluorinated α-Al₂O₃(0001), with 15.3 bridging F per nm², beyond DFT", "what_changes": "the element", "about": "These values are gathered from the members' own records, and the series may have further members that aren't given here. A pair of members is compared in the methods that have both. The methods disagree on it if two put it in opposite orders, each by more than any stated margin, and it's otherwise too close to tell if one is within that margin. Signs are counted likewise. A percentage is null where the mean size is within the margin. Agreement between methods doesn't show that they're right.", "quantities": [{"quantity": "adsorption energy, in eV", "methods_and_checks": ["Plane-wave PAW DFT, with one adsorbate in a periodic slab's cell. A learned potential proposed the poses, r²SCAN+rVV10 relaxed the best, and the other functionals took its lowest structure, which they relaxed again on metals and left as it was elsewhere, so another form may be lower in them. Each value is for the lowest structure found in which the adsorbate stays whole, counted from the clean slab and the free adsorbate, and is negative for binding. A member that reacted in every start, or in effect in its lowest structure, is missing. Reactions weren't searched for and no barrier was calculated, so a member with no remark on a lower product may be only metastable too. Members can also differ in their cell, as each one's coverage shows, and unlike surfaces in their slab's thickness and in how fully they're ended. The methods beyond DFT are single points on r²SCAN+rVV10's structures. The RPA takes the whole slab and PBEsol's orbitals, and rSE adds renormalised single excitations. A CCSD(T)-corrected value is RPA+rSE's on the slab, or failing that r²SCAN+rVV10's, plus CCSD(T)'s difference from it on a capped cluster."], "members": [{"member": "SiH4", "note": "0.7 per nm²; no bond to the surface; in r²SCAN+rVV10 its class is unchecked against measurements; in RPA+rSE its class is unchecked against measurements", "RPA+rSE": -0.14, "RPA": -0.1, "r²SCAN+rVV10": -0.16, "rev-vdW-DF2": -0.16, "RPBE-D3": -0.19, "HSE06-D3": -0.23, "ωB97M-V": -0.18}, {"member": "PH3", "note": "0.7 per nm²; no bond to the surface; in r²SCAN+rVV10 its class is unchecked against measurements; in RPA+rSE its class is unchecked against measurements", "RPA+rSE": -0.13, "RPA": -0.09, "r²SCAN+rVV10": -0.15, "rev-vdW-DF2": -0.14, "RPBE-D3": -0.16, "HSE06-D3": -0.21, "ωB97M-V": -0.16}, {"member": "H2S", "note": "0.7 per nm²; no bond to the surface; in r²SCAN+rVV10 its class is unchecked against measurements; in RPA+rSE its class is unchecked against measurements", "RPA+rSE": -0.13, "RPA": -0.1, "r²SCAN+rVV10": -0.15, "rev-vdW-DF2": -0.14, "RPBE-D3": -0.17, "HSE06-D3": -0.2, "ωB97M-V": -0.16}, {"member": "HCl", "note": "0.7 per nm²; no bond to the surface; in r²SCAN+rVV10 its class is unchecked against measurements; in RPA+rSE its class is unchecked against measurements", "RPA+rSE": -0.13, "RPA": -0.09, "r²SCAN+rVV10": -0.15, "rev-vdW-DF2": -0.13, "RPBE-D3": -0.17, "HSE06-D3": -0.18, "ωB97M-V": -0.15}], "agreement": {"margin": 0.05, "all methods": {"on_each_member's_sign": {"agree": 4, "disagree": 0}, "on_each_pair's_order": {"agree": 0, "disagree": 0, "too_close_to_tell": 6}}, "RPA against RPA+rSE": {"on_each_member's_sign": {"agree": 4, "disagree": 0}, "on_each_pair's_order": {"agree": 0, "disagree": 0, "too_close_to_tell": 6}, "mean_difference": 0.0375, "mean_absolute_difference_as_percent_of_the_mean_size": 28.3, "mean_absolute_difference_in_changes_between_members_as_percent_of_their_mean_size": null}, "r²SCAN+rVV10 against RPA+rSE": {"on_each_member's_sign": {"agree": 4, "disagree": 0}, "on_each_pair's_order": {"agree": 0, "disagree": 0, "too_close_to_tell": 6}, "mean_difference": -0.02, "mean_absolute_difference_as_percent_of_the_mean_size": 15.1, "mean_absolute_difference_in_changes_between_members_as_percent_of_their_mean_size": null}, "rev-vdW-DF2 against RPA+rSE": {"on_each_member's_sign": {"agree": 4, "disagree": 0}, "on_each_pair's_order": {"agree": 0, "disagree": 0, "too_close_to_tell": 6}, "mean_difference": -0.01, "mean_absolute_difference_as_percent_of_the_mean_size": 7.5, "mean_absolute_difference_in_changes_between_members_as_percent_of_their_mean_size": null}, "RPBE-D3 against RPA+rSE": {"on_each_member's_sign": {"agree": 4, "disagree": 0}, "on_each_pair's_order": {"agree": 0, "disagree": 0, "too_close_to_tell": 6}, "mean_difference": -0.04, "mean_absolute_difference_as_percent_of_the_mean_size": 30.2, "mean_absolute_difference_in_changes_between_members_as_percent_of_their_mean_size": null}, "HSE06-D3 against RPA+rSE": {"on_each_member's_sign": {"agree": 4, "disagree": 0}, "on_each_pair's_order": {"agree": 0, "disagree": 0, "too_close_to_tell": 6}, "mean_difference": -0.0725, "mean_absolute_difference_as_percent_of_the_mean_size": 54.7, "mean_absolute_difference_in_changes_between_members_as_percent_of_their_mean_size": null}, "ωB97M-V against RPA+rSE": {"on_each_member's_sign": {"agree": 4, "disagree": 0}, "on_each_pair's_order": {"agree": 0, "disagree": 0, "too_close_to_tell": 6}, "mean_difference": -0.03, "mean_absolute_difference_as_percent_of_the_mean_size": 22.6, "mean_absolute_difference_in_changes_between_members_as_percent_of_their_mean_size": null}}}]}